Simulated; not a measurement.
{"material": "R-3m B(01-12) on P4₂/mnm SnO₂(100)", "family": "junctions of semiconductors and insulators", "design": {"substrate": "SnO2", "film": "B", "fit": 1}, "method": "One abrupt interface between two stoichiometric slabs in vacuum, at 0 K, with the film strained to the substrate. Indices are on the axes of each space group's standard setting. Each crystal was relaxed beforehand in r²SCAN+rVV10 in VASP. The learned potential PET-MAD ranked its faces and endings, and with D3 chose the arrangement, and but for magnetic metals and some other magnets set the film's thinning and inner displacements and each slab's far face, which DFT holds as they are. r²SCAN+rVV10 in our DFT code (PAW, 480 eV, dipole correction) relaxed up to 6 Å on each side of the interface, and the same atoms of each slab alone, for up to three pairs of endings. The values are those of the pair with the highest work of separation less the cost of its two cuts, which is the potential's less what the bare slabs gain in DFT. Band edges are those of the unstrained bulk crystals in HSE06, plus any spin–orbit shift from r²SCAN in VASP, lined up by the atoms' potentials in each slab's middle, and followed to the interface along any field there.", "check_against_measurements": {"summary": "The valence offsets were compared with published measurements on 103 pairs, whatever face was measured, and the conduction offsets on 40, many of them derived from measured gaps. They were 0.91 and 0.93 eV off (root mean square). Half of the valence offsets were within 0.38 eV, but 19 missed by over 1 eV, and the worst by 3.9 eV. Sorted afterwards, those with a face that is said to be made neutral by a partly filled plane, or with a warning of a field, did no better than predicting no change, and those with a gap of over 6 eV were about 1.2 eV off. The work and the dipole are unchecked. About a fifth of the library was added after this comparison: most of its magnets, ordered alloys and semimetals, every crystal of over 24 atoms, and those with Pr, Nd or a noble gas.", "properties": {"valence offset": {"bar": "missed, with a mean error in a change of 0.92 eV, against a bar of 0.35 and 1.76 for predicting no change", "least_change_taken_as_resolved": "0.95 eV"}, "conduction offset": {"bar": "missed, with a mean error in a change of 0.70 eV, against a bar of 0.35 and 1.42 for predicting no change", "least_change_taken_as_resolved": "0.95 eV"}}}, "known_limit": "Our DFT code often warns that a k-mesh, which is shifted off Γ, lacks the crystal's symmetry. For 107 bulk crystals with that warning, the HSE06 gaps were within 0.1 eV of VASP's. Its effect on the slabs is untested.", "warnings": ["Nothing tests how far the two crystals would react in time, or whether this interface could be grown. Other faces, endings or oxygen contents can give very different values."], "caution": "Some of these results are doubtful; see the notes after them.", "substrate": {"formula": "SnO2", "space_group": "P4_2/mnm", "lattice_lengths_A": [4.752, 4.752, 3.205], "face": "(100)", "cells_in_the_ending": 1, "outer_planes_before_relaxing": "O, Sn at 0.9 Å, O at 1.8 Å, O at 2.4 Å", "on_the_relaxed_bare_face": "each element's outermost atom lies at a depth of 0.0 Å for O and 1.0 Å for Sn", "hse06_gap_eV": 2.85, "r2scan_rvv10_gap_without_spin_orbit_coupling_eV": 1.75, "spin_orbit_coupling_included": true, "bare_ionisation_energy_eV": 9.28, "bare_electron_affinity_eV": 6.43}, "film": {"formula": "B", "space_group": "R-3m", "lattice_lengths_A": [4.896, 4.896, 12.508], "face": "(01-12)", "cells_in_the_ending": 1, "outer_planes_before_relaxing": "B, B₂ at 0.4 Å, B₂ at 1.0 Å, B₂ at 1.6 Å", "note": "The lattice lengths are the unstrained crystal's, and the bare levels the strained film's.", "hse06_gap_eV": 2.05, "r2scan_rvv10_gap_without_spin_orbit_coupling_eV": 1.59, "spin_orbit_coupling_included": false, "bare_ionisation_energy_eV": 5.15, "bare_electron_affinity_eV": 3.1}, "fit": "2 cells of B(01-12) on 3 of SnO₂(100), with [2-1-10] along [010], in 45.7 Å² and 192 atoms; the film is strained by −2.9% and −4.6% in the plane and +1.3% along its normal", "values": {"valence_offset_eV": 3.59, "conduction_offset_eV": 2.79, "work_of_separation_J_per_m2": 3.43, "shortest_distance_across_A": 1.41, "interface_dipole_eV": -0.54, "alignment": "a broken gap (type III), with the lower conduction edge in SnO₂ and the higher valence edge in B"}, "standard_errors": {"valence_offset_eV": 0.2, "conduction_offset_eV": 0.2, "interface_dipole_eV": 0.2}, "definitions": {"valence_offset_eV": "The film's valence edge less the substrate's.", "conduction_offset_eV": "The film's conduction edge less the substrate's.", "work_of_separation_J_per_m2": "The energy to part the interface into two relaxed slabs, with the film still strained.", "shortest_distance_across_A": "The shortest distance between an atom of the substrate and one of the film.", "interface_dipole_eV": "How far joining raises the film's levels against the substrate's, from where a common vacuum level puts them.", "standard_errors": "Rough allowances for tied endings, a field in a slab, charge in r²SCAN's bands or a semimetal's gap on the k-mesh. They aren't statistical, and leave out the method's own error."}, "search": ["the learned potential PET-MAD, with D3's dispersion, relaxed 32 placings, and has a work of separation of 3.61 J/m² for this one", "SnO₂ ends, before relaxing and in one cell of its face, in O, Sn at 0.9 Å, O at 1.8 Å, O at 2.4 Å", "B ends, before relaxing and in one cell of its face, in B, B₂ at 0.4 Å, B₂ at 1.0 Å, B₂ at 1.6 Å"], "other_endings": [], "bonding": "shortest distance across 1.41 Å (B–O, the film's atom first); contacts within 1.17 times their covalent radii and 0.7 Å of both atoms' shortest: B–O 8.8 per nm² at 1.41–1.49 Å, B–Sn 2.2 per nm² at 2.43 Å", "structure": {"cell_A": [[0.0, 4.752, 0.0], [-9.614, 0.0, 0.0], [0.0, 0.0, 50.4]], "symbols": "O Sn O O Sn O O Sn O O Sn O O Sn O O Sn O O Sn O O Sn O O Sn O O Sn O O Sn O O Sn O O Sn O O Sn O O Sn O O Sn O O Sn O O Sn O O Sn O O Sn O O Sn O O Sn O O Sn O O Sn O B B B B B B B B B B B B B B B B B B B B B B B B B B B B B B B B B B B B B B B B B B B B B B B B B B B B B B B B B B B B B B B B B B B B B B B B B B B B B B B B B B B B B B B B B B B B B B B B B B B B B B B B B B B B B B B B B B B B B B B B", "substrate_atoms": 72, "positions_from_the_learned_potential_A": [[-6.41, 1.73, 6.66], [-4.81, 2.32, 7.7], [-6.41, 3.43, 8.56], [-4.81, 0.97, 9.21], [-6.41, 0.01, 10.1], [-4.81, 3.82, 11.01], [-6.41, 1.45, 11.56], [-4.81, 2.38, 12.47], [-6.41, 3.3, 13.39], [-4.81, 0.92, 13.92], [-6.41, 0.0, 14.85], [-4.81, 3.83, 15.77], [-6.41, 1.45, 16.3], [-4.81, 2.38, 17.22], [-6.41, 3.3, 18.15], [-4.81, 0.92, 18.67], [-6.41, 0.0, 19.6], [-4.81, 3.86, 20.6], [-6.4, 1.43, 21.14], [-4.79, 2.36, 22.0], [-6.38, 3.26, 23.04], [-4.73, 0.85, 23.52], [-6.43, 0.08, 24.33], [-5.93, 0.89, 26.06], [-3.21, 1.73, 6.66], [-1.6, 2.32, 7.7], [-3.2, 3.43, 8.56], [-1.6, 0.97, 9.21], [-3.21, 0.01, 10.1], [-1.6, 3.82, 11.01], [-3.2, 1.45, 11.56], [-1.6, 2.38, 12.47], [-3.2, 3.3, 13.39], [-1.6, 0.92, 13.92], [-3.2, 0.0, 14.85], [-1.6, 3.83, 15.77], [-3.2, 1.45, 16.3], [-1.6, 2.38, 17.22], [-3.2, 3.3, 18.15], [-1.6, 0.92, 18.67], [-3.2, 0.0, 19.6], [-1.6, 3.87, 20.58], [-3.23, 1.46, 21.05], [-1.63, 2.35, 21.92], [-3.19, 3.2, 23.01], [-1.7, 0.82, 23.36], [-3.16, 4.65, 24.46], [-0.97, 0.56, 25.83], [-0.0, 1.73, 6.66], [-8.01, 2.32, 7.7], [-9.61, 3.43, 8.56], [-8.01, 0.97, 9.21], [-0.0, 0.01, 10.1], [-8.01, 3.82, 11.01], [-9.61, 1.45, 11.56], [-8.01, 2.38, 12.47], [0.0, 3.3, 13.39], [-8.01, 0.92, 13.92], [0.0, 0.0, 14.85], [-8.01, 3.83, 15.77], [0.0, 1.45, 16.3], [-8.01, 2.38, 17.22], [0.0, 3.3, 18.15], [-8.01, 0.92, 18.67], [0.0, 0.0, 19.6], [-8.01, 3.89, 20.6], [-9.6, 1.41, 21.14], [-8.0, 2.41, 21.94], [-0.04, 3.21, 22.98], [-7.99, 1.06, 23.5], [-9.61, 0.09, 24.15], [-8.08, 3.86, 25.2], [-9.29, 3.74, 43.74], [-7.95, 4.55, 43.35], [-7.95, 2.93, 43.34], [-9.42, 0.5, 42.81], [-9.42, 2.22, 42.81], [-0.64, 3.74, 42.35], [-7.02, 3.74, 42.21], [-7.92, 2.29, 41.75], [-7.92, 0.43, 41.75], [-9.45, 2.88, 41.12], [-9.45, 4.59, 41.12], [-7.98, 3.74, 40.74], [-7.02, 1.36, 40.29], [-0.74, 2.22, 39.91], [-0.74, 0.5, 39.91], [-7.11, 2.79, 39.26], [-7.11, 4.69, 39.26], [-8.0, 1.36, 38.83], [-9.6, 1.36, 38.67], [-0.87, 4.68, 38.23], [-0.87, 2.78, 38.23], [-7.22, 0.51, 37.58], [-7.22, 2.21, 37.57], [-0.93, 1.37, 37.2], [-9.59, 3.73, 36.74], [-8.1, 4.59, 36.37], [-8.1, 2.88, 36.36], [-0.03, 0.41, 35.71], [-0.03, 2.32, 35.71], [-0.92, 3.74, 35.27], [-7.32, 3.74, 35.11], [-8.22, 2.31, 34.67], [-8.21, 0.4, 34.67], [-0.14, 2.89, 34.02], [-0.14, 4.59, 34.02], [-8.27, 3.74, 33.64], [-7.31, 1.35, 33.18], [-1.02, 2.22, 32.81], [-1.03, 0.5, 32.8], [-7.38, 2.79, 32.15], [-7.38, 4.69, 32.15], [-8.27, 1.36, 31.71], [-0.25, 1.36, 31.55], [-1.14, 4.69, 31.13], [-1.14, 2.78, 31.13], [-7.5, 0.5, 30.48], [-7.5, 2.22, 30.48], [-1.22, 1.35, 30.09], [-0.29, 3.74, 29.67], [-8.43, 4.58, 29.29], [-8.41, 2.89, 29.29], [-0.33, 0.41, 28.64], [-0.32, 2.31, 28.64], [-1.23, 3.74, 28.17], [-7.62, 3.74, 28.05], [-8.46, 2.22, 27.63], [-8.47, 0.49, 27.66], [-0.28, 2.93, 27.07], [-0.38, 4.65, 26.94], [-8.48, 3.76, 26.58], [-4.49, 3.74, 43.74], [-3.14, 4.55, 43.35], [-3.14, 2.93, 43.34], [-4.62, 0.5, 42.81], [-4.61, 2.22, 42.81], [-5.45, 3.74, 42.35], [-2.21, 3.74, 42.21], [-3.11, 2.29, 41.75], [-3.12, 0.43, 41.75], [-4.64, 2.88, 41.12], [-4.64, 4.59, 41.12], [-3.17, 3.74, 40.74], [-2.21, 1.36, 40.29], [-5.55, 2.22, 39.91], [-5.55, 0.5, 39.91], [-2.3, 2.79, 39.26], [-2.31, 4.69, 39.26], [-3.19, 1.36, 38.83], [-4.79, 1.36, 38.67], [-5.68, 4.68, 38.23], [-5.67, 2.78, 38.23], [-2.41, 0.51, 37.58], [-2.41, 2.21, 37.57], [-5.74, 1.37, 37.2], [-4.78, 3.73, 36.74], [-3.29, 4.59, 36.37], [-3.3, 2.88, 36.36], [-4.84, 0.41, 35.71], [-4.84, 2.32, 35.71], [-5.73, 3.74, 35.27], [-2.52, 3.74, 35.11], [-3.41, 2.31, 34.67], [-3.4, 0.4, 34.67], [-4.95, 2.89, 34.02], [-4.95, 4.59, 34.02], [-3.47, 3.74, 33.64], [-2.51, 1.35, 33.18], [-5.83, 2.22, 32.81], [-5.83, 0.5, 32.8], [-2.57, 2.79, 32.15], [-2.57, 4.69, 32.15], [-3.46, 1.36, 31.71], [-5.05, 1.36, 31.55], [-5.95, 4.69, 31.13], [-5.94, 2.78, 31.12], [-2.7, 0.51, 30.48], [-2.7, 2.22, 30.46], [-6.03, 1.35, 30.09], [-5.07, 3.75, 29.65], [-3.6, 4.61, 29.26], [-3.59, 2.91, 29.24], [-5.13, 0.45, 28.66], [-5.12, 2.35, 28.6], [-6.03, 3.76, 28.17], [-2.81, 3.79, 27.97], [-3.66, 2.28, 27.54], [-3.68, 0.54, 27.62], [-5.13, 2.98, 26.98], [-5.25, 0.0, 26.95], [-3.74, 3.86, 26.5]], "relaxed_positions_A": [[-6.41, 1.73, 6.66], [-4.81, 2.32, 7.7], [-6.41, 3.43, 8.56], [-4.81, 0.97, 9.21], [-6.41, 0.01, 10.1], [-4.81, 3.82, 11.01], [-6.41, 1.45, 11.56], [-4.81, 2.38, 12.47], [-6.41, 3.3, 13.39], [-4.81, 0.92, 13.92], [-6.41, 0.0, 14.85], [-4.81, 3.83, 15.77], [-6.41, 1.45, 16.3], [-4.81, 2.38, 17.22], [-6.41, 3.3, 18.15], [-4.81, 0.92, 18.67], [-6.41, 0.0, 19.6], [-4.8, 3.82, 20.52], [-6.42, 1.42, 21.06], [-4.81, 2.37, 21.97], [-6.43, 3.33, 22.81], [-4.7, 1.02, 23.48], [-6.37, -0.11, 24.45], [-5.68, 1.53, 26.41], [-3.21, 1.73, 6.66], [-1.6, 2.32, 7.7], [-3.2, 3.43, 8.56], [-1.6, 0.97, 9.21], [-3.21, 0.01, 10.1], [-1.6, 3.82, 11.01], [-3.2, 1.45, 11.56], [-1.6, 2.38, 12.47], [-3.2, 3.3, 13.39], [-1.6, 0.92, 13.92], [-3.2, 0.0, 14.85], [-1.6, 3.83, 15.77], [-3.2, 1.45, 16.3], [-1.6, 2.38, 17.22], [-3.2, 3.3, 18.15], [-1.6, 0.92, 18.67], [-3.2, 0.0, 19.6], [-1.6, 3.83, 20.52], [-3.21, 1.47, 21.02], [-1.64, 2.38, 21.96], [-3.2, 3.32, 22.92], [-1.7, 0.92, 23.45], [-3.27, 4.7, 24.45], [-0.94, 0.64, 25.95], [-0.0, 1.73, 6.66], [-8.01, 2.32, 7.7], [-9.61, 3.43, 8.56], [-8.01, 0.97, 9.21], [-0.0, 0.01, 10.1], [-8.01, 3.82, 11.01], [-9.61, 1.45, 11.56], [-8.01, 2.38, 12.47], [0.0, 3.3, 13.39], [-8.01, 0.92, 13.92], [0.0, 0.0, 14.85], [-8.01, 3.83, 15.77], [0.0, 1.45, 16.3], [-8.01, 2.38, 17.22], [0.0, 3.3, 18.15], [-8.01, 0.92, 18.67], [0.0, 0.0, 19.6], [-8.03, 3.82, 20.51], [-9.63, 1.41, 21.12], [-8.01, 2.38, 21.96], [-0.06, 3.29, 22.94], [-7.97, 1.02, 23.52], [-9.61, 0.14, 24.21], [-8.27, 3.78, 25.28], [-9.28, 3.84, 43.92], [-7.94, 4.65, 43.53], [-7.94, 3.03, 43.53], [-9.41, 0.6, 43.0], [-9.41, 2.32, 42.99], [-0.63, 3.84, 42.53], [-7.01, 3.84, 42.4], [-7.91, 2.39, 41.93], [-7.91, 0.53, 41.93], [-9.44, 2.99, 41.3], [-9.44, 4.69, 41.3], [-7.97, 3.84, 40.92], [-7.01, 1.46, 40.48], [-0.73, 2.32, 40.09], [-0.73, 0.6, 40.09], [-7.1, 2.89, 39.45], [-7.1, 4.8, 39.45], [-7.99, 1.46, 39.01], [-9.59, 1.46, 38.85], [-0.86, 4.78, 38.41], [-0.86, 2.88, 38.41], [-7.21, 0.61, 37.76], [-7.21, 2.32, 37.76], [-0.92, 1.47, 37.38], [-9.58, 3.83, 36.92], [-8.09, 4.69, 36.55], [-8.1, 2.98, 36.54], [-0.02, 0.52, 35.89], [-0.03, 2.42, 35.89], [-0.91, 3.84, 35.45], [-7.32, 3.84, 35.29], [-8.21, 2.41, 34.85], [-8.2, 0.51, 34.85], [-0.14, 2.99, 34.2], [-0.13, 4.69, 34.2], [-8.27, 3.84, 33.83], [-7.31, 1.46, 33.36], [-1.01, 2.32, 32.99], [-1.02, 0.61, 32.99], [-7.37, 2.89, 32.34], [-7.37, 4.8, 32.33], [-8.26, 1.46, 31.9], [-0.24, 1.46, 31.74], [-1.14, 4.79, 31.3], [-1.14, 2.89, 31.31], [-7.48, 0.6, 30.63], [-7.47, 2.31, 30.64], [-1.19, 1.47, 30.28], [-0.26, 3.84, 29.82], [-8.38, 4.68, 29.41], [-8.38, 2.98, 29.44], [-0.29, 0.5, 28.79], [-0.3, 2.4, 28.84], [-1.21, 3.85, 28.33], [-7.58, 3.82, 28.14], [-8.45, 2.29, 27.75], [-8.45, 0.56, 27.77], [-0.28, 3.02, 27.28], [-0.37, 4.74, 27.07], [-8.51, 3.79, 26.67], [-4.48, 3.84, 43.92], [-3.13, 4.65, 43.53], [-3.13, 3.03, 43.53], [-4.61, 0.6, 43.0], [-4.61, 2.32, 42.99], [-5.44, 3.84, 42.53], [-2.21, 3.84, 42.4], [-3.1, 2.39, 41.93], [-3.11, 0.53, 41.93], [-4.63, 2.99, 41.3], [-4.63, 4.69, 41.3], [-3.16, 3.84, 40.92], [-2.21, 1.46, 40.48], [-5.54, 2.32, 40.09], [-5.54, 0.6, 40.09], [-2.29, 2.89, 39.45], [-2.3, 4.8, 39.45], [-3.19, 1.46, 39.01], [-4.78, 1.46, 38.85], [-5.67, 4.78, 38.41], [-5.66, 2.88, 38.41], [-2.41, 0.61, 37.76], [-2.4, 2.32, 37.76], [-5.73, 1.47, 37.38], [-4.77, 3.83, 36.92], [-3.29, 4.69, 36.55], [-3.29, 2.98, 36.54], [-4.83, 0.52, 35.89], [-4.83, 2.42, 35.89], [-5.72, 3.84, 35.45], [-2.51, 3.84, 35.29], [-3.4, 2.41, 34.85], [-3.39, 0.51, 34.85], [-4.94, 2.99, 34.2], [-4.94, 4.69, 34.2], [-3.46, 3.84, 33.83], [-2.5, 1.46, 33.36], [-5.82, 2.32, 32.99], [-5.83, 0.61, 32.99], [-2.56, 2.89, 32.34], [-2.56, 4.8, 32.33], [-3.45, 1.46, 31.9], [-5.05, 1.46, 31.74], [-5.94, 4.78, 31.29], [-5.94, 2.89, 31.29], [-2.67, 0.61, 30.64], [-2.67, 2.33, 30.64], [-5.98, 1.46, 30.26], [-5.07, 3.86, 29.77], [-3.56, 4.71, 29.44], [-3.56, 3.02, 29.42], [-5.09, 0.54, 28.81], [-5.07, 2.46, 28.78], [-5.98, 3.86, 28.22], [-2.79, 3.88, 28.13], [-3.6, 2.38, 27.74], [-3.61, 0.64, 27.78], [-5.17, 2.74, 27.05], [-5.19, 0.3, 27.09], [-3.79, 3.94, 26.7]], "largest_force_eV_per_A": 0.032}, "notes_on_the_results": {"warnings": ["The slab of SnO₂ carries a field, by which its levels are put 0.13 eV lower at the interface than in its middle. The values are less sure for that.", "In r²SCAN's narrower gaps the two crystals' bands overlap, so charge that passes between them may make the offsets too small.", "The joined cell has rearranged, moving an atom of O in SnO₂ by 2.8 Å, and another search could end elsewhere.", "The crystals have begun to react or mix, and the values include that. These atoms have lost at least half of their shortest bonds to their own crystal, and are bonded to the other: 2 O of SnO₂ (from Sn to B)."]}, "run_times": ["structure search with the learned potential PET-MAD and D3 (192 atoms): 353 s on 16 vCPUs (Intel Xeon).", "r²SCAN+rVV10 potentials and edges of a bulk crystal in our DFT code, 2 runs (6 to 12 atoms): 4 to 6 s each on 16 vCPUs (AMD EPYC, Intel Xeon).", "HSE06 band edges of a bulk crystal in our DFT code, 2 runs (6 to 12 atoms): 5 to 7 s each on 16 vCPUs (AMD EPYC, Intel Xeon).", "r²SCAN+rVV10 relaxation of a slab in our DFT code, 3 runs (72 to 192 atoms): 49 to 536 s each on 16 vCPUs (AMD EPYC).", "r²SCAN+rVV10 single point of a slab in our DFT code, 3 runs (72 to 192 atoms): 27 to 383 s each on 16 vCPUs (AMD EPYC, Intel Xeon)."]}